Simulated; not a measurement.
{"formula": "PtP2O6", "space_group": "Pmna", "property": "surface energy and band edges", "of": {"face": "(1 0 1)", "terminations": ["O, with O at 0.87 Å and P at 1.33 Å beneath it as cut", "O, with P at 0.46 Å, O at 0.92 Å and PtO at 1.16 Å beneath it as cut"]}, "method": {"name": "r²SCAN on a slab", "program": "dft"}, "notes": ["The cut breaks 3.3 P–O (1.59 Å) bonds per nm², for the two new faces together.", "The slab's two sides differ, so its energy and stress are their means, and any pair of numbers is in the order of the terminations.", "The slab is bare and stoichiometric. A learned potential (PET-OMat) chose its cut.", "The values leave out spin–orbit coupling.", "The remaining notes are on the crystal's structure and ground state.", "In our tests on compounds of Rh, Ir, Pd, Pt or Au with oxygen or a halogen, the gap in r²SCAN was typically 30 to 50% narrower than HSE06's, which may itself be too wide.", "With spin–orbit coupling a gap in r²SCAN is usually too narrow, so it needn't be nearer the real one than the gap without."], "caution": "Some of these results are doubtful; see the notes after them.", "values": {"mean_surface_energy_J_per_m2": null, "ionisation_energy_eV": null, "electron_affinity_eV": null}, "structure": {"cell": {"a": 12.47, "b": 4.584, "c": 4.286}, "sites": [["Pt", "2a", 0, 0, 0], ["P", "4f", 0.1723, 0.5, 0], ["O", "4g", 0.25, 0.3531, 0.25], ["O", "8i", 0.114, 0.264, 0.8277]], "relaxed_in": "r²SCAN", "starting_structure": "a guess, made by putting other elements into another crystal's structure, and relaxing or resizing it with learned potentials", "slab": {"atoms": 90, "thickness_A": 20.3, "surface_cell": {"a": 4.58, "b": 13.19, "gamma": 90.0}}}, "ground_state": {"method": "r²SCAN", "program": "dft", "energy_above_hull_meV_per_atom": 0, "magnetic_order": "none"}, "notes_on_the_results": {"notes": ["As cut, the slab has an electric field inside, from a polar cut or from charge that passes between its sides, and it wasn't relaxed. Another termination of this face needn't have one. Such a field tilts a slab's levels, and makes its energy depend on its thickness. So its figures are unreliable, and none is given as a value."], "on_the_method": {"known_error": "None applies, since it gives no value."}}, "run_times": {"this_property": ["The learned potential PET-OMat, first guess at the structure, which DFT may not use (18 atoms): 12 s on 4 vCPUs (AMD EPYC).", "The learned potential PET-OMat, screening and relaxations of candidate slabs, 3 runs (at most 128 atoms): from 4.6 min (1 face) to 22 min (13 faces) on 16 vCPUs (AMD EPYC), summing to 32 min.", "r²SCAN single point, 17 runs: from 13 s (36 atoms, 96 k-points) to 7.1 min (180 atoms, 35 k-points, cell with vacuum) on 16 vCPUs (AMD EPYC), summing to 27 min.", "r²SCAN single point, 3 runs: from 10 s (18 atoms, 60 k-points) to 24 s (36 atoms, 36 k-points) on 4 vCPUs (AMD EPYC), summing to 45 s.", "r²SCAN relaxation in a fixed cell, 7 runs (cell with vacuum): from 54 s (108 atoms, 4 k-points, 7 steps) to 8.6 min (180 atoms, 15 k-points, 8 steps) on 16 vCPUs (AMD EPYC), summing to 20 min.", "r²SCAN single point with band energies, 3 runs (180 atoms, cell with vacuum): from 3.2 min (6 k-points, bands at 12 k-points) to 9.8 min (35 k-points, bands at 14 k-points) on 16 vCPUs (AMD EPYC), summing to 19 min.", "r²SCAN single point with band energies (18 atoms, 36 k-points, bands at 1 k-point): 11 s on 4 vCPUs (AMD EPYC).", "HSE06 single point with band energies (18 atoms, 36 k-points, bands at 6 k-points): 21 s on 16 vCPUs (AMD EPYC).", "HSE06 single point, 3 runs (108 atoms, cell with vacuum): from 1.8 min (2 k-points) to 12 min (6 k-points) on 16 vCPUs (AMD EPYC), summing to 17 min.", "Together these used 30 vCPU-hours.", "These runs were for 5 cuts of its faces together."]}}